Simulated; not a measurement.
{"formula": "Y3NiPt2Sn3", "space_group": "P-62m", "property": "orbital make-up of the electronic states", "method": {"name": "r²SCAN, with Löwdin's projections of the states", "program": "our DFT code", "known_error": "In our tests on 61 crystals, our DFT code and VASP agreed within 0.05 eV on a centre and 1 point on a share nine times in ten, but another choice of orbitals often changes a share by 10 to 60% of itself, and typically moves a centre by 0.1 eV, or by 0.3 for an early metal's d and 0.7 for a metal's p."}, "notes": ["Our DFT code projects the states on free atoms' orbitals, made orthogonal by Löwdin's method, and our own script averages over energy, so counts and shares are approximate.", "A shell's centre is the mean energy of the middle 80% of its filled states, over all its element's atoms, and its marks are the means around their 10% and 90% points. Its count includes its share of the bonds, so a formally empty shell has one too.", "Energies are from the Fermi level, and states are counted down to −12 eV, or −17 for Y 4d, Sn 5s and Sn 5p. A shell may have gaps between its marks, so its centre is a mean and needn't be a level. Weight in a distant band can pull a mark far out, and the centre too.", "Densities of states are of both spins, and are converged to about 5%, except beside narrow peaks and in dips. Those at the Fermi level are averaged over about 0.1 eV, so beside a steep edge they take in its tail.", "The rest of the states lies in shells that aren't named, such as most elements' outer s, or in no orbital, as between the atoms. Most metals' empty p shells aren't projected on, so their neighbours' counts and shares take in part of that weight.", "The d shell of Y is wide enough to take in part of the neighbours' states, so its weight in the filled states and at the Fermi level can be too high.", "These states are calculated without spin–orbit coupling, which would split Pt 5d and Sn 5p."], "values": {"filled_shells": {"Y 4d": {"electrons_per_atom": 2.1, "centre_eV": -2.79, "lower_mark_eV": -6.5, "upper_mark_eV": -0.5}, "Ni 3d": {"electrons_per_atom": 8.9, "centre_eV": -2.11, "lower_mark_eV": -3.0, "upper_mark_eV": -1.2}, "Pt 5d": {"electrons_per_atom": 9.0, "centre_eV": -3.58, "lower_mark_eV": -4.5, "upper_mark_eV": -2.3}, "Sn 5s": {"electrons_per_atom": 1.4, "centre_eV": -7.92, "lower_mark_eV": -10.0, "upper_mark_eV": -3.2}, "Sn 5p": {"electrons_per_atom": 2.9, "centre_eV": -3.13, "lower_mark_eV": -6.1, "upper_mark_eV": -0.7}}, "states_at_the_fermi_level_per_eV_per_atom": 0.28, "mean_states_per_eV_per_atom_in_ranges_from_the_fermi_level": {"−1.5 to 0 eV": 0.53, "−0.3 to 0 eV": 0.32, "0 to 0.3 eV": 0.28, "0 to 1.5 eV": 0.43}, "shares_at_the_fermi_level_percent": {"Y 4d": 38, "Sn 5p": 19, "Ni 3d": 10, "Pt 5d": 10, "Sn 5s": 4, "the rest": 19}, "states_at_the_fermi_level_per_eV_per_atom_of_its_element": {"Y 4d": 0.32, "Ni 3d": 0.27, "Pt 5d": 0.13, "Sn 5s": 0.031, "Sn 5p": 0.16}}, "structure": {"cell": {"a": 7.459, "c": 3.916}, "sites": [["Y", "3f", 0.4054, 0, 0], ["Ni", "1a", 0, 0, 0], ["Pt", "2d", "1/3", "2/3", 0.5], ["Sn", "3g", 0.7525, 0, 0.5]], "relaxed_in": "r²SCAN", "starting_structure": "a guess, made by putting other elements into another crystal's structure, and relaxing or resizing it with learned potentials"}, "ground_state": {"method": "r²SCAN", "program": "our DFT code", "energy_above_hull_meV_per_atom": 0, "magnetic_order": "none"}, "notes_on_the_results": {"notes": ["Within 1.5 eV of the Fermi level the density of states, per eV and atom and averaged over about 0.1 eV, is highest (0.72) at −0.70 eV. Within 1.5 eV of the Fermi level it is lowest (0.28) at +0.10 eV."]}, "run_times": {"this_property": ["Our DFT code, r²SCAN single point with density of states (9 atoms, 324 k-points, 1,700-point k-mesh for the density of states): 24 s on 16 vCPUs (AMD EPYC)."]}}